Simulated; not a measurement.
{"material": "Pm-3m Fe₄N(111) on R-3m KPrTe₂(0001)", "family": "metals on semiconductors and insulators", "design": {"substrate": "KPrTe2", "film": "Fe4N", "fit": 1}, "method": "One abrupt interface between two stoichiometric slabs in vacuum, at 0 K, with the film strained to the substrate. Indices are on the axes of each space group's standard setting. Each crystal was relaxed beforehand in r²SCAN+rVV10 in VASP. The learned potential PET-MAD ranked its faces and endings, and with D3 chose the arrangement, and but for magnetic metals and some other magnets set the film's thinning and inner displacements and each slab's far face, which DFT holds as they are. r²SCAN+rVV10 in our DFT code (PAW, 480 eV, dipole correction) relaxed up to 6 Å on each side of the interface, and the same atoms of each slab alone, for up to three pairs of endings. The values are those of the pair with the highest work of separation less the cost of its two cuts, which is the potential's less what the bare slabs gain in DFT. Band edges are those of the unstrained bulk crystals in HSE06, plus any spin–orbit shift from r²SCAN in VASP, lined up by the atoms' potentials in each slab's middle, and followed to the interface along any field there.", "check_against_measurements": {"summary": "The barriers were compared with published measurements on 249 pairs, whatever face was measured and with a pair's two barriers related by its measured gap, and were 0.45 eV off for electrons and 0.53 for holes (root mean square), with the largest misses on wide gaps. Their differences between two substrates under one metal beat predicting none, though for electrons only narrowly without the gaps of over 5 eV, but those between two metals on one substrate didn't: they were 0.44 eV off against 0.38, though 70% of those measured at 0.2 eV or more had the right sign. The works were compared with those of 62 pairs, mostly from liquid drops on ceramics or glass and then raised by 28% (the median by which the solid metals' calculated surface energies exceed their liquids' measured surface tensions), and were 0.76 J/m² too high on average, most of all on nitrides, SiC and diamond, and their differences were worse than predicting none (1.04 against 0.54 J/m²). The dipole is unchecked. Where two metals' barriers were calculated to differ by 0.65 eV or more, the measured difference was typically a third of that, so a ranking of metals is the calculation's, and may not hold in real contacts. The 25 electron barriers that were calculated at 0.6 eV or less, with 1.5 eV or more for holes, were 0.5 eV too low on average. About a fifth of the library was added after this comparison: most of its magnets, ordered alloys and semimetals, every crystal of over 24 atoms, and those with Pr, Nd or a noble gas. Eleven electron barriers with those metals, seven of them Cr's, were then 0.77 eV off, or 0.43 without Cr on BN, which was 2.2 eV too low. Three more were stopped unfinished.", "properties": {"electron barrier": {"bar": "missed, with an error in a change of substrate of 0.63 eV, against a bar of 0.40 and 1.31 for predicting no change", "least_change_taken_as_resolved": "0.65 eV"}, "hole barrier": {"bar": "missed, with an error in a change of substrate of 0.80 eV, against a bar of 0.40 and 1.71 for predicting no change", "least_change_taken_as_resolved": "0.8 eV"}}, "failed": {"a barrier's change between two metals on one substrate": "an error of 0.44 eV, against a bar of 0.40 and 0.38 for predicting no change", "work of separation": "an error in a change of 1.04 J/m², against a bar of 0.45 and 0.54 for predicting no change"}}, "known_limit": "Against measurements of liquid metals on crystals with a gap, this method's works of separation did worse than predicting no change. They are those of ideal, clean faces, and can be many times the measured ones, above all on diamond, SiC and nitrides.", "warnings": ["r²SCAN often makes a magnetic metal's moments too large, as it may Fe₄N's.", "The 4f electrons of Pr are held in the core, as for a trivalent atom, by pslibrary's PAW files with an added f projector that was set by agreement with VASP.", "In real KPrTe₂, 4f levels can lie inside this gap, which may then be narrower, and neither code has them.", "Nothing tests how far the two crystals would react in time, or whether this interface could be grown. Other faces, endings or oxygen contents can give very different values."], "caution": "Some of these results are doubtful; see the notes after them.", "substrate": {"formula": "KPrTe2", "space_group": "R-3m", "lattice_lengths_A": [4.626, 4.626, 24.361], "face": "(0001)", "cells_in_the_ending": 2, "outer_planes_before_relaxing": "K, Te₂ at 2.3 Å", "on_the_relaxed_bare_face": "each element's outermost atom lies at a depth of 0.0 Å for K, 1.9 Å for Te and 3.7 Å for Pr", "hse06_gap_eV": 1.6, "r2scan_rvv10_gap_without_spin_orbit_coupling_eV": 1.53, "spin_orbit_coupling_included": true, "bare_ionisation_energy_eV": 2.29, "bare_electron_affinity_eV": 0.69}, "film": {"formula": "Fe4N", "space_group": "Pm-3m", "lattice_lengths_A": [3.789, 3.789, 3.789], "face": "(111)", "cells_in_the_ending": 1, "outer_planes_before_relaxing": "N, Fe₄ at 1.1 Å, N at 2.2 Å", "on_the_relaxed_bare_face": "each element's outermost atom lies at a depth of 0.0 Å for N and 1.0 Å for Fe", "note": "The lattice lengths are the unstrained crystal's, and the bare levels the strained film's.", "bare_work_function_eV": 5.68}, "fit": "3 cells of Fe₄N(111) on 4 of KPrTe₂(0001), with [11-2] along [1-210], in 74.1 Å² and 138 atoms; the film is strained by −0.3% and −0.3% in the plane and +0.4% along its normal", "values": {"electron_barrier_eV": 1.77, "hole_barrier_eV": -0.17, "work_of_separation_J_per_m2": 0.43, "shortest_distance_across_A": 2.93, "interface_dipole_eV": 3.22}, "standard_errors": {"electron_barrier_eV": 0.2, "hole_barrier_eV": 0.2, "interface_dipole_eV": 0.2}, "definitions": {"electron_barrier_eV": "The substrate's conduction edge less the Fermi level.", "hole_barrier_eV": "The Fermi level less the substrate's valence edge.", "work_of_separation_J_per_m2": "The energy to part the interface into two relaxed slabs, with the film still strained.", "shortest_distance_across_A": "The shortest distance between an atom of the substrate and one of the film.", "interface_dipole_eV": "How far joining raises the film's levels against the substrate's, from where a common vacuum level puts them.", "standard_errors": "Rough allowances for tied endings, a field in a slab, charge in r²SCAN's bands or a semimetal's gap on the k-mesh. They aren't statistical, and leave out the method's own error."}, "search": ["the learned potential PET-MAD, with D3's dispersion, relaxed 32 placings of 2 pairs of endings, and has a work of separation of 0.50 J/m² for this one", "KPrTe₂(0001) is made neutral by a partly filled outer plane, and ends, before relaxing and in 2 cells of its face, in K, Te₂ at 2.3 Å", "Fe₄N ends, before relaxing and in one cell of its face, in N, Fe₄ at 1.1 Å, N at 2.2 Å", "the potential has no spin, and was given La in place of Pr and Cr in place of Fe", "in the search, magnetic Fe₄N kept its bulk's structure throughout"], "other_endings": ["in the same DFT with Fe₄N ending in Fe₄, N at 1.1 Å, Fe₄ at 2.2 Å, which ranks 0.05 J/m² behind: electron barrier 1.72 eV, hole barrier −0.12 eV, dipole +2.39 eV and work of separation 0.38 J/m², with a bare work function of 4.80 eV for Fe₄N and Fe–K nearest across (its joined cell's furthest atom, of Fe, moved 0.41 Å; less sure, for charge in r²SCAN's own bands and a negative barrier)"], "bonding": "shortest distance across 2.93 Å (N–K, the film's atom first); contacts within 1.17 times their covalent radii and 0.7 Å of both atoms' shortest: N–K 2.7 per nm² at 2.93–3.05 Å, Fe–K 4.0 per nm² at 3.36–3.60 Å", "magnetism": ["bulk Fe₄N is ferromagnetic, with 2.7 to 3.1 µB on Fe and 10.9 µB for each formula unit, which came lowest from 6 collinear starts in VASP's r²SCAN before it was relaxed, by 132 meV for each magnetic atom; longer and non-collinear orders weren't tried, and the real crystal's may differ", "in our DFT code's spheres, which differ from VASP's, its magnetic atoms nearest the interface have 2.5 to 3.1 µB on Fe, against 2.6 to 3.1 µB on Fe at the bare face; inside the slab they have 2.5 to 3.1 µB on Fe", "with spins started as in the bulk, the joined cell has 200.2 µB, and its parts 200.4"], "moments_of_the_structures_atoms_bohr_magnetons": [0.0, 0.0, 0.0, -0.0, 0.0, 0.0, 0.0, 0.0, 0.0, 0.0, 0.0, -0.0, -0.0, 0.0, 0.0, 0.0, 0.0, 0.0, 0.0, -0.0, 0.0, 0.0, 0.0, -0.0, 0.0, 0.0, 0.0, -0.0, 0.0, 0.0, 0.0, 0.0, 0.0, 0.0, 0.0, 0.0, -0.0, 0.0, 0.0, 0.0, 0.0, 0.0, 0.0, -0.0, 0.0, 0.0, 0.0, -0.0, 3.17, 2.78, 2.78, 2.79, 0.04, 3.11, 2.48, 2.48, 2.48, 0.07, 3.1, 2.5, 2.51, 2.51, 0.07, 3.11, 2.52, 2.48, 2.51, 0.07, 3.12, 2.52, 2.51, 2.51, 0.11, 3.12, 2.52, 2.54, 2.56, 0.11, 3.17, 2.78, 2.78, 2.79, 0.04, 3.11, 2.48, 2.48, 2.48, 0.07, 3.1, 2.5, 2.5, 2.5, 0.08, 3.11, 2.5, 2.51, 2.49, 0.07, 3.12, 2.51, 2.52, 2.51, 0.11, 3.08, 2.55, 2.5, 2.6, 0.13, 3.17, 2.79, 2.78, 2.79, 0.04, 3.11, 2.48, 2.48, 2.48, 0.07, 3.1, 2.51, 2.51, 2.5, 0.08, 3.11, 2.5, 2.5, 2.5, 0.07, 3.12, 2.51, 2.5, 2.52, 0.11, 3.09, 2.57, 2.6, 2.51, 0.13], "structure": {"cell_A": [[-9.252, 0.0, 0.0], [4.626, -8.013, 0.0], [0.0, 0.0, 51.84]], "symbols": "K Te Te Pr Pr Te Te K K Te Te Pr Pr Te Te K K Te Te Pr Pr Te Te K K Te Te Pr Pr Te Te K K Te Te Pr Pr Te Te K K Te Te Pr Pr Te Te K Fe Fe Fe Fe N Fe Fe Fe Fe N Fe Fe Fe Fe N Fe Fe Fe Fe N Fe Fe Fe Fe N Fe Fe Fe Fe N Fe Fe Fe Fe N Fe Fe Fe Fe N Fe Fe Fe Fe N Fe Fe Fe Fe N Fe Fe Fe Fe N Fe Fe Fe Fe N Fe Fe Fe Fe N Fe Fe Fe Fe N Fe Fe Fe Fe N Fe Fe Fe Fe N Fe Fe Fe Fe N Fe Fe Fe Fe N", "substrate_atoms": 48, "positions_from_the_learned_potential_A": [[-2.34, -4.02, 6.81], [-4.65, -5.36, 8.75], [-2.29, -1.33, 8.73], [0.02, -2.67, 10.54], [-4.65, -2.68, 10.55], [-2.31, -4.01, 12.35], [-0.0, -0.0, 12.35], [-2.31, -1.34, 14.62], [-4.63, -5.34, 14.62], [-4.63, -2.67, 16.9], [0.0, -2.67, 16.9], [-6.94, -4.01, 18.68], [-2.31, -4.01, 18.68], [-2.31, -1.34, 20.47], [-4.63, -5.34, 20.47], [0.0, -2.67, 22.74], [-4.63, -2.67, 22.74], [-2.31, -4.01, 25.02], [-6.94, -4.01, 25.02], [-4.64, -5.35, 26.87], [-2.3, -1.33, 26.84], [0.0, -2.67, 28.56], [-4.62, -2.67, 28.6], [-2.23, -4.01, 30.76], [-4.65, -0.02, 6.81], [-6.96, -1.35, 8.75], [0.02, -5.33, 8.73], [2.33, -6.67, 10.54], [-2.33, -6.69, 10.55], [-4.63, -0.0, 12.35], [2.31, -4.01, 12.35], [0.0, -5.34, 14.62], [-6.94, -1.34, 14.62], [-2.31, -6.68, 16.9], [2.31, -6.68, 16.9], [-9.25, -0.0, 18.68], [-4.63, -0.0, 18.68], [-0.0, -5.34, 20.47], [-6.94, -1.34, 20.47], [2.31, -6.68, 22.74], [-2.31, -6.68, 22.74], [0.0, -8.01, 25.02], [-4.63, -8.01, 25.02], [-6.95, -1.35, 26.87], [0.01, -5.34, 26.83], [2.3, -6.67, 28.57], [-2.32, -6.67, 28.58], [0.0, -7.99, 30.76], [-0.82, -3.46, 45.03], [-7.76, -2.12, 45.03], [1.5, -4.79, 45.03], [-0.82, -0.79, 45.03], [-8.53, -0.79, 43.93], [-6.99, -3.46, 42.83], [-4.67, -7.47, 42.83], [-0.05, -2.12, 42.83], [-6.99, -0.79, 42.83], [-0.82, -3.46, 41.73], [-8.53, -0.79, 40.64], [-6.21, -4.79, 40.64], [-6.21, -2.12, 40.64], [0.72, -3.46, 40.64], [-6.99, -3.46, 39.54], [-0.82, -3.46, 38.44], [-7.76, -2.12, 38.44], [1.5, -4.79, 38.44], [-0.82, -0.79, 38.44], [-8.53, -0.79, 37.34], [-6.99, -3.46, 36.24], [-4.67, -7.47, 36.24], [-0.05, -2.12, 36.24], [-6.99, -0.79, 36.24], [-0.82, -3.46, 35.15], [-8.53, -0.79, 34.05], [-6.21, -4.79, 34.05], [-6.21, -2.12, 34.05], [0.72, -3.46, 34.05], [-6.99, -3.46, 32.95], [-5.44, -6.13, 45.03], [-3.13, -4.79, 45.03], [-3.13, -7.47, 45.03], [-5.44, -3.46, 45.03], [-3.9, -3.46, 43.93], [-2.36, -6.13, 42.83], [-4.67, -2.12, 42.83], [-4.67, -4.79, 42.83], [-2.36, -3.46, 42.83], [-5.44, -6.13, 41.73], [-3.9, -3.46, 40.64], [-1.59, -7.47, 40.64], [-1.59, -4.79, 40.64], [-3.9, -6.13, 40.64], [-2.36, -6.13, 39.54], [-5.44, -6.13, 38.44], [-3.13, -4.79, 38.44], [-3.13, -7.47, 38.44], [-5.44, -3.46, 38.44], [-3.9, -3.46, 37.34], [-2.36, -6.13, 36.24], [-4.67, -2.12, 36.24], [-4.67, -4.79, 36.24], [-2.36, -3.46, 36.24], [-5.44, -6.13, 35.15], [-3.9, -3.46, 34.05], [-1.59, -7.47, 34.05], [-1.59, -4.79, 34.05], [-3.9, -6.13, 34.05], [-2.36, -6.13, 32.95], [-5.44, -0.79, 45.03], [1.5, -7.47, 45.03], [-3.13, -2.12, 45.03], [-0.82, -6.13, 45.03], [0.72, -6.13, 43.93], [-2.36, -0.79, 42.83], [-0.05, -4.79, 42.83], [-0.05, -7.47, 42.83], [2.27, -6.13, 42.83], [-5.44, -0.79, 41.73], [0.72, -6.13, 40.64], [-1.59, -2.12, 40.64], [3.04, -7.47, 40.64], [-3.9, -0.79, 40.64], [-2.36, -0.79, 39.54], [-5.44, -0.79, 38.44], [1.5, -7.47, 38.44], [-3.13, -2.12, 38.44], [-0.82, -6.13, 38.44], [0.72, -6.13, 37.34], [-2.36, -0.79, 36.24], [-0.05, -4.79, 36.24], [-0.05, -7.47, 36.24], [2.27, -6.13, 36.24], [-5.44, -0.79, 35.15], [0.72, -6.13, 34.05], [-1.59, -2.12, 34.05], [3.04, -7.47, 34.05], [-3.9, -0.79, 34.05], [-2.36, -0.79, 32.95]], "relaxed_positions_A": [[-2.34, -4.02, 6.81], [-4.65, -5.36, 8.75], [-2.29, -1.33, 8.73], [0.02, -2.67, 10.54], [-4.65, -2.68, 10.55], [-2.31, -4.01, 12.35], [0.0, 0.0, 12.35], [-2.31, -1.34, 14.62], [-4.63, -5.34, 14.62], [-4.63, -2.67, 16.9], [0.0, -2.67, 16.9], [-6.94, -4.01, 18.68], [-2.31, -4.01, 18.68], [-2.31, -1.34, 20.47], [-4.63, -5.34, 20.47], [0.0, -2.67, 22.74], [-4.63, -2.67, 22.74], [-2.31, -4.01, 25.02], [-6.94, -4.01, 25.02], [-4.63, -5.34, 26.83], [-2.3, -1.33, 26.84], [-0.0, -2.67, 28.6], [-4.65, -2.66, 28.58], [-2.42, -4.06, 30.71], [-4.65, -0.02, 6.81], [-6.96, -1.35, 8.75], [0.02, -5.33, 8.73], [2.33, -6.67, 10.54], [-2.33, -6.69, 10.55], [-4.63, 0.0, 12.35], [2.31, -4.01, 12.35], [0.0, -5.34, 14.62], [-6.94, -1.34, 14.62], [-2.31, -6.68, 16.9], [2.31, -6.68, 16.9], [-9.25, 0.0, 18.68], [-4.63, 0.0, 18.68], [0.0, -5.34, 20.47], [-6.94, -1.34, 20.47], [2.31, -6.68, 22.74], [-2.31, -6.68, 22.74], [0.0, -8.01, 25.02], [-4.63, -8.01, 25.02], [-6.97, -1.35, 26.84], [0.01, -5.33, 26.84], [2.34, -6.66, 28.57], [-2.32, -6.69, 28.56], [0.09, -7.96, 30.72], [-0.89, -3.48, 44.84], [-7.83, -2.15, 44.84], [1.43, -4.82, 44.84], [-0.89, -0.81, 44.84], [-8.6, -0.81, 43.74], [-7.06, -3.48, 42.64], [-4.74, -7.49, 42.64], [-0.12, -2.15, 42.64], [-7.06, -0.81, 42.64], [-0.89, -3.48, 41.54], [-8.6, -0.81, 40.45], [-6.28, -4.82, 40.45], [-6.28, -2.15, 40.45], [0.66, -3.48, 40.45], [-7.06, -3.48, 39.35], [-0.87, -3.46, 38.26], [-7.82, -2.15, 38.24], [1.46, -4.84, 38.27], [-0.9, -0.81, 38.24], [-8.6, -0.8, 37.16], [-7.02, -3.52, 36.02], [-4.73, -7.49, 36.03], [-0.11, -2.13, 36.03], [-7.06, -0.8, 36.05], [-0.88, -3.46, 34.91], [-8.6, -0.79, 34.08], [-6.32, -4.74, 33.85], [-6.31, -2.13, 33.79], [0.65, -3.45, 33.76], [-7.06, -3.45, 32.8], [-5.51, -6.15, 44.84], [-3.2, -4.82, 44.84], [-3.2, -7.49, 44.84], [-5.51, -3.48, 44.84], [-3.97, -3.48, 43.74], [-2.43, -6.15, 42.64], [-4.74, -2.15, 42.64], [-4.74, -4.82, 42.64], [-2.43, -3.48, 42.64], [-5.51, -6.15, 41.54], [-3.97, -3.48, 40.45], [-1.66, -7.49, 40.45], [-1.66, -4.82, 40.45], [-3.97, -6.15, 40.45], [-2.43, -6.15, 39.35], [-5.49, -6.17, 38.26], [-3.18, -4.79, 38.27], [-3.2, -7.48, 38.24], [-5.5, -3.52, 38.27], [-3.97, -3.49, 37.17], [-2.39, -6.1, 36.04], [-4.82, -2.15, 36.11], [-4.69, -4.87, 36.07], [-2.39, -3.4, 36.11], [-5.51, -6.16, 34.87], [-3.98, -3.46, 34.2], [-1.69, -7.47, 33.81], [-1.7, -4.87, 33.9], [-3.95, -6.16, 33.75], [-2.39, -6.13, 32.78], [-5.51, -0.81, 44.84], [1.43, -7.49, 44.84], [-3.2, -2.15, 44.84], [-0.89, -6.15, 44.84], [0.66, -6.15, 43.74], [-2.43, -0.81, 42.64], [-0.12, -4.82, 42.64], [-0.12, -7.49, 42.64], [2.2, -6.15, 42.64], [-5.51, -0.81, 41.54], [0.66, -6.15, 40.45], [-1.66, -2.15, 40.45], [2.97, -7.49, 40.45], [-3.97, -0.81, 40.45], [-2.43, -0.81, 39.35], [-5.54, -0.81, 38.27], [1.4, -7.49, 38.28], [-3.24, -2.14, 38.28], [-0.87, -6.11, 38.28], [0.67, -6.14, 37.17], [-2.48, -0.8, 36.04], [-0.06, -4.74, 36.1], [-0.18, -7.47, 36.11], [2.23, -6.21, 36.08], [-5.52, -0.8, 34.93], [0.65, -6.14, 34.2], [-1.66, -2.12, 33.78], [2.96, -7.52, 33.76], [-3.9, -0.81, 33.9], [-2.47, -0.83, 32.77]], "largest_force_eV_per_A": 0.068}, "notes_on_the_results": {"warnings": ["KPrTe₂'s bare levels, and so the dipole, are those of its partly filled plane, and may be far from a real surface's. So may the line-up, where the crystals hardly bond.", "The Fermi level has reached r²SCAN's own valence band, whose carriers hold it back, so the barriers are less sure. The edges are read just behind the relaxed atoms.", "A negative barrier's size isn't reliable, since the edges were corrected after the charge had settled, and the k-mesh misses the band's extremum. It means that there is little or no barrier, and that the other is about the gap."]}, "run_times": ["structure search with the learned potential PET-MAD and D3 (138 atoms): 159 s on 16 vCPUs (AMD EPYC).", "r²SCAN+rVV10 potentials and edges of a bulk crystal in our DFT code (4 atoms): 7 s on 16 vCPUs (Intel Xeon).", "HSE06 band edges of a bulk crystal in our DFT code (4 atoms): 36 s on 16 vCPUs (AMD EPYC).", "r²SCAN+rVV10 relaxation of a slab in our DFT code, 6 runs (48 to 138 atoms): 36 to 3,394 s each on 16 vCPUs (AMD EPYC, Intel Xeon).", "r²SCAN+rVV10 single point of a slab in our DFT code, 2 runs (138 atoms): 630 to 729 s each on 60 vCPUs (Intel Xeon).", "r²SCAN+rVV10 single point of a slab in our DFT code, 3 runs (48 to 90 atoms): 90 to 362 s each on 16 vCPUs (AMD EPYC, Intel Xeon)."]}